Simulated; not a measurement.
{"formula": "CsCr3Se3", "space_group": "P6_3/m", "property": "Bader charges", "method": {"name": "r²SCAN, with Bader's analysis of the density", "program": "our DFT code", "known_error": "In our tests on over 100 crystals, our DFT code's and VASP's mean charges of an element differed by 0.01 e in the median, and by about 0.3 e at most, in perchlorates, where our DFT code's match a calculation with all the electrons."}, "notes": ["A Bader charge is not an oxidation state: in a salt it's usually smaller, and in an alloy it also counts how the atoms share the space.", "Our own script averages the atoms' charges, and gives any maximum of the density on a bond between two like atoms of a non-metal or metalloid to those atoms.", "The remaining notes are on the crystal's structure and ground state.", "r²SCAN can choose the wrong magnetic order, or give one to a crystal that really has none."], "caution": "The crystal's structure or ground state is in some doubt; see the notes after the results.", "structure": {"cell": {"a": 9.642, "c": 4.542}, "sites": [["Cs", "2c", "1/3", "2/3", 0.25], ["Cr", "6h", 0.0294, 0.1935, 0.25], ["Se", "6h", 0.3251, 0.2749, 0.25]], "relaxed_in": "r²SCAN", "starting_structure": "a guess, made by putting other elements into another crystal's structure, and relaxing or resizing it with learned potentials"}, "values": {"mean_charges_e": {"Cs": 0.81, "Cr": 0.82, "Se": -1.09}, "mean_basin_volumes_Å3": {"Cs": 38.7, "Cr": 13.5, "Se": 34.6}}, "ground_state": {"method": "r²SCAN", "program": "our DFT code", "energy_above_hull_meV_per_atom": 0, "magnetic_order": "antiferromagnetic"}, "notes_on_the_results": {"notes": ["The remaining notes are on the crystal's structure and ground state.", "Without a U, the gap in r²SCAN of a compound with moments on an open d shell can be several times too narrow."]}, "run_times": {"this_property": ["Our DFT code, r²SCAN single point with Bader charges (14 atoms, 128 k-points, spin-polarised): 64 s on 16 vCPUs (Intel Xeon)."]}}